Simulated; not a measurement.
{"reaction": "Ir(acac)(CO) + SiH2Cl2 → Ir(SiH2Cl)(acac)Cl(CO)", "what": "Oxidative addition in the gas: the metal inserts into the Si–Cl bond of SiH2Cl2.", "abbreviations": {"acac": "acetylacetonate, C5H7O2"}, "about": "One reaction of two uncharged molecules in the gas. The first is a precursor for atomic layer or chemical vapour deposition, a fragment of one or the product of its earlier exchanges, and the other a co-reactant, etchant, by-product or radical that it may meet. Such reactions run where doses overlap, and are only analogues of those on a surface. The reaction was listed by rule, so the same pair may react faster in another way, and its molecules may never have been made. Each is taken as a monomer, though some, such as BH3 and many of Al's, dimerise. Formulas show which atoms are joined, and no multiple bonds.", "method": {"program": "PySCF 2.15.1, in Gaussian basis sets with density fitting. Elements beyond Kr have scalar-relativistic core potentials, and lighter ones no relativity.", "search": "The learned potential OrbMol-v2 searched each molecule's shapes, conformers and spins. It sought the path from random guesses with the bonds half made, and by drawing the free molecules together, and followed each saddle down on both sides. Isomers of one complex are taken to interconvert freely.", "structures": "The lowest few forms of each molecule and the lowest path's saddles were relaxed in ωB97X-D3(BJ), in def2-TZVP with def2-SVP on C and H. So were that path's intermediates, and the reactants' complex and the deepest one where the potential binds them by over 34 kJ/mol, in one whole spin. That functional also gave the harmonic vibrations (by finite differences), the dipoles, the Mayer bond orders and the Hirshfeld charges, whose free atoms are spherical, spin-restricted Hartree–Fock ones.", "energies": "Single points on those structures in def2-TZVPD, with no counterpoise correction. ωB97M-V is the main method, and each molecule has the spin that is lowest in it. Open shells are unrestricted, and so is a singlet saddle, pair's complex or molecule with a partly filled d shell, where ωB97X-D3(BJ) finds that lower. Those states were tested for stability only in that functional, from which the others start. The d⁰ molecules of Cr, Ru and Os were tested too, unless a doubt says otherwise, but are taken as open shells only where all four functionals prefer that by 8 kJ/mol or more, since exact exchange favours it. Other singlet molecules are restricted and untested. r²SCAN has no exact exchange, and usually puts barriers too low. Spin–orbit coupling is left out, but for the levels of free O, OH and halogen atoms, which are from separate first-order PBE0 runs in our DFT code.", "thermal_terms": "Ideal gases at 1 bar, of rigid rotors with unscaled harmonic vibrations, each in one conformer. The entropy of modes under about 100 cm⁻¹ is damped by Grimme's formula. All the methods share these terms.", "rates": "Transition-state theory from the free reactants over each saddle, with Eckart's tunnelling. That is in series with their meeting, as hard spheres 5 Å across, and with the products' parting, by detailed balance with such a meeting (or for a single product, with its falling apart at kT/h). They're forward rates, in the limit of high pressure, with any complex in a steady state. An error of 10 kJ/mol changes one eightfold at 300 °C. The shared entropies' error can be tenfold too, and isn't in the spread."}, "known_errors": ["Against measurements on small molecules, ωB97M-V missed three of our five marks. Its reaction enthalpies are off by 7 kJ/mol on average (8%) in 27 cases with no transition metal, which passed, and by 20 (24%) in 14 with one, which missed. Its 16 rates of abstraction are off threefold on average, which passed. Its 12 other rates are off twentyfold, and their changes between like cases by 106%, which missed. The worst are its only two of transition metals: Ti(NMe2)4 with NH3 is ten million times too slow, for no known reason, and Fe(CO)4 with H2, which changes spin, 20,000 times too fast. Its 20 activation energies are off by 7 kJ/mol (42%), which missed. In that order CCSD(T), which lacks that Ti case, is off by 6%, 16%, elevenfold, eightfold and 21%. Four more cases have no calculated rate. Nearly all the rates are of silanes and germanes, and none is of Mo, W, Ru, Rh or Ir, nor of an exchange between centres, a silylation, an addition to an oxo or a transfer of O.", "In 47 random cases with a rate, most of them small, a separate search from other random starts gave one over ten times higher in 1 (2%), by 300,000 times, and over ten times lower in 2.", "DFT refines only the potential's lowest saddle for a stage, unless that fails. "], "molecules": {"Ir(acac)(CO)": {"spin": "singlet", "charges_e": ["Ir +0.11"], "dipole_D": 4.44, "symmetry_number": 1}, "SiH2Cl2": {"spin": "singlet", "reacting_bonds": ["Si–Cl 2.04 Å, order 1.18"], "charges_e": ["Si +0.35"], "dipole_D": 1.23, "symmetry_number": 2}, "Ir(SiH2Cl)(acac)Cl(CO)": {"spin": "singlet", "reacting_bonds": ["Ir–Si 2.28 Å, order 1.02", "Ir–Cl 2.31 Å, order 0.81"], "charges_e": ["Ir +0.21"], "dipole_D": 5.55, "symmetry_number": 1}}, "the_parted_bond_in_the_product": "Si–Cl 2.99 Å, order 0.15", "reaction_enthalpy_at_298_K_kJ_mol": {"ωB97M-V": -193.4, "PW6B95-D3(BJ)": -188.6, "PBE0-D3(BJ)": -198.2, "r²SCAN-D4": -199.9, "range": "11.3 kJ/mol, 6% of their mean size", "signs": "agree"}, "of_which_zero_point_kJ_mol": 3.4, "reaction_entropy_at_298_K_J_mol_K": -174.2, "ωB97M-V_reaction_free_energy_at_1_bar_kJ_mol": {"100 °C": -127.5, "200 °C": -108.9, "300 °C": -90.4, "400 °C": -72.0}, "paths": [{"whole_spin": "singlet", "tries": 92, "path": "The lowest found. A lower one may exist.", "stages": [{"no_barrier": "On the potential the free reactants can fall together into the product with no barrier. ωB97X-D3(BJ) single points at 19 places on that approach, from +3 to -229 kJ/mol over those molecules in their lowest spins, show none over 4 kJ/mol, though one between two of them wouldn't show, and that functional and basis tend to bind more than ωB97M-V does."}], "lowest_complexes_found": [{"what": "the reactants' complex", "enthalpy_over_the_free_reactants_at_298_K_kJ_mol": {"ωB97M-V": -106.2, "PW6B95-D3(BJ)": -104.9, "PBE0-D3(BJ)": -107.5, "r²SCAN-D4": -102.6, "range": "4.9 kJ/mol, 5% of their mean size", "signs": "agree"}, "entropy_at_298_K_J_mol_K": -178.1, "parting": ["Si–Cl 2.11 Å, order 0.96"], "forming": ["Ir–Si 3.44 Å, order 0.00", "Ir–Cl 2.35 Å, order 0.48"], "other_bonds_between_the_two": ["O–Si 2.40 Å, order 0.15"], "charge_on_the_first_reactants_atoms_e": -0.1}]}], "rates": {"no_saddle": "The methods enter only by the reaction's free energy, so their agreement says nothing of the rate's error.", "°C": [100, 200, 300, 400], "log10_rate_constant_cm3_per_molecule_and_s": {"hard spheres": [-9.6, -9.5, -9.5, -9.5]}, "ωB97M-V_log10_chance_per_collision": [0.0, 0.0, 0.0, 0.0], "ωB97M-V_limited_at_300_°C_by": "the reactants' meeting, so this is only a ceiling, and the need to line up can make the real rate far lower"}, "doubts": ["A single product has to lose its energy in collisions, so at a reactor's low pressure the rate can be far lower, or the product may fall apart in another way."], "run_times": ["search over shapes, conformers and spins, with the learned potential OrbMol-v2, 3 runs (5 to 22 atoms): 13 to 186 s each on 4 vCPUs (AMD EPYC, Intel Xeon).", "ωB97X-D3(BJ) relaxations and vibrations, and single points in four functionals, in PySCF (17 atoms): 4,318 s on 8 vCPUs (AMD EPYC).", "ωB97X-D3(BJ) relaxations and vibrations, and single points in four functionals, in PySCF (5 atoms): 66 s on 4 vCPUs (AMD EPYC).", "ωB97X-D3(BJ) relaxations and vibrations, and single points in four functionals, in PySCF (22 atoms): 4,778 s on 16 vCPUs (AMD EPYC).", "search for a reaction's path, with the learned potential OrbMol-v2 (22 atoms): 696 s on 16 vCPUs (AMD EPYC).", "ωB97X-D3(BJ) single points along a path, in PySCF (22 atoms): 1,781 s on 16 vCPUs (AMD EPYC).", "ωB97X-D3(BJ) relaxation of a complex, its vibrations, and single points in four functionals, in PySCF (22 atoms): 2,683 s on 16 vCPUs (AMD EPYC)."]}